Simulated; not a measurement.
{"series": "Adsorption of substituted benzenes on bare α-MoO₃(010)", "what_changes": "the substituent", "about": "These values are gathered from the members' own records, and the series may have further members that aren't given here. A pair of members is compared in the methods that have both. The methods disagree on it if two put it in opposite orders, each by more than any stated margin, and it's otherwise too close to tell if one is within that margin. Signs are counted likewise. A percentage is null where the mean size is within the margin. Agreement between methods doesn't show that they're right.", "quantities": [{"quantity": "adsorption energy, in eV", "methods_and_checks": ["Plane-wave PAW DFT, with one adsorbate in a periodic slab's cell. A learned potential proposed the poses, r²SCAN+rVV10 relaxed the best, and the other functionals took its lowest structure, which they relaxed again on metals and left as it was elsewhere, so another form may be lower in them. Each value is for the lowest structure found in which the adsorbate stays whole, counted from the clean slab and the free adsorbate, and is negative for binding. A member that reacted in every start, or in effect in its lowest structure, is missing. Reactions weren't searched for and no barrier was calculated, so a member with no remark on a lower product may be only metastable too. Members can also differ in their cell, as each one's coverage shows, and unlike surfaces in their slab's thickness and in how fully they're ended."], "members": [{"member": "C6H6", "note": "0.8 per nm²; no bond to the surface", "r²SCAN+rVV10": -0.31, "rev-vdW-DF2": -0.27, "RPBE-D3": -0.32, "HSE06-D3": -0.36, "ωB97M-V": -0.3}, {"member": "aniline", "note": "0.8 per nm²; hydrogen-bonded; its own record has a doubt", "r²SCAN+rVV10": -0.76, "rev-vdW-DF2": -0.76, "RPBE-D3": -0.71, "HSE06-D3": -0.5}, {"member": "PhSH", "note": "0.8 per nm²; no bond to the surface; its class is unchecked against measurements; its own record has a doubt", "r²SCAN+rVV10": -0.51, "rev-vdW-DF2": -0.49, "RPBE-D3": -0.48, "HSE06-D3": -0.49}, {"member": "benzaldehyde", "note": "0.8 per nm²; no bond to the surface", "r²SCAN+rVV10": -0.53, "rev-vdW-DF2": -0.38, "RPBE-D3": -0.37, "HSE06-D3": -0.43, "ωB97M-V": -0.51}], "agreement": {"margin": 0.05, "all methods": {"on_each_member's_sign": {"agree": 4, "disagree": 0}, "on_each_pair's_order": {"agree": 3, "disagree": 0, "too_close_to_tell": 3}}, "rev-vdW-DF2 against r²SCAN+rVV10": {"on_each_member's_sign": {"agree": 4, "disagree": 0}, "on_each_pair's_order": {"agree": 5, "disagree": 0, "too_close_to_tell": 1}, "mean_difference": 0.0525, "mean_absolute_difference_as_percent_of_the_mean_size": 10.0, "mean_absolute_difference_in_changes_between_members_as_percent_of_their_mean_size": 34.3}, "RPBE-D3 against r²SCAN+rVV10": {"on_each_member's_sign": {"agree": 4, "disagree": 0}, "on_each_pair's_order": {"agree": 4, "disagree": 0, "too_close_to_tell": 2}, "mean_difference": 0.0575, "mean_absolute_difference_as_percent_of_the_mean_size": 11.8, "mean_absolute_difference_in_changes_between_members_as_percent_of_their_mean_size": 38.7}, "HSE06-D3 against r²SCAN+rVV10": {"on_each_member's_sign": {"agree": 4, "disagree": 0}, "on_each_pair's_order": {"agree": 4, "disagree": 0, "too_close_to_tell": 2}, "mean_difference": 0.0825, "mean_absolute_difference_as_percent_of_the_mean_size": 20.4, "mean_absolute_difference_in_changes_between_members_as_percent_of_their_mean_size": 73.7}, "ωB97M-V against r²SCAN+rVV10": {"on_each_member's_sign": {"agree": 2, "disagree": 0}, "on_each_pair's_order": {"agree": 1, "disagree": 0}, "mean_difference": 0.015, "mean_absolute_difference_as_percent_of_the_mean_size": 3.6, "mean_absolute_difference_in_changes_between_members_as_percent_of_their_mean_size": 4.5}}}]}